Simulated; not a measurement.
{"formula": "Fr2Rb2OAt2", "space_group": "I4/mmm", "property": "effective masses", "method": {"name": "r²SCAN+rVV10 without spin–orbit coupling or phonons, as the bare bands' conductivity masses, averaged over each edge's carriers at 300 K", "program": "The DFT code and BoltzTraP2 26.3.1"}, "notes": ["A carrier's mass is the harmonic mean over directions.", "The distance to the next band is the least at one k-point, among the states within 0.1 eV of the edge.", "Spin–orbit coupling on its heavy atoms can change the masses markedly.", "Values are capped at 50 mₑ. A heavier mass is only rough, and the interpolation's noise can make it far too light.", "The remaining notes are on the crystal's structure and ground state.", "Nearly all the compounds of At and Fr from which the hull is built are copies of like elements' compounds, so a missing competing phase is likelier than usual.", "Spin–orbit coupling, left out unless a result names it, is strong in At. In our r²SCAN tests it raised four astatides' formation energies by 0.2 eV per At atom, lowered KAtF₄'s by as much, and narrowed the astatides' gaps by up to 0.9 eV."], "caution": "Some of these results are doubtful; see the notes after them.", "structure": {"cell": {"a": 5.717, "c": 19.186}, "sites": [["Fr", "4e", 0, 0, 0.1469], ["Rb", "4c", 0, 0.5, 0], ["O", "2a", 0, 0, 0], ["At", "4e", 0, 0, 0.3649]], "relaxed_in": "r²SCAN+rVV10", "starting_structure": "a guess, made by putting other elements into another crystal's structure, with its cell estimated from like compounds, by learned potentials and a fit to DFT's volumes"}, "values": {"electron_mass_mₑ": 0.28, "electron_masses_by_direction_mₑ": {"in the ab plane": 0.27, "along c": 0.29}, "electron_density_of_states_mass_mₑ": 0.27, "effective_density_of_conduction_states_at_300_K_per_cm3": 3.6e+18, "conduction_bottom_at": "Γ", "distance_to_the_next_conduction_band_eV": 1.02, "hole_mass_mₑ": 2.0, "hole_masses_by_direction_mₑ": {"in the ab plane": 1.3, "along c": "over 50"}, "hole_density_of_states_mass_mₑ": 6.7, "effective_density_of_valence_states_at_300_K_per_cm3": 4.3e+20, "valence_top_at": "Γ", "distance_to_the_next_valence_band_eV": 0.0}, "ground_state": {"method": "r²SCAN+rVV10", "program": "dft", "energy_above_hull_meV_per_atom": 12, "magnetic_order": "none"}, "notes_on_the_results": {"notes": ["Holes, whose edge lies at Γ: 1.33 mₑ in the ab plane and 92 along c, with a harmonic mean of 1.97. Their density-of-states mass, with all bands and valleys, is 6.65 mₑ. Two bands meet at the edge, to within 5 meV.", "The gap of these bands, 1.03 eV, is well under HSE06's with spin–orbit coupling, 1.76, so a light band's mass is probably too light.", "The remaining notes are on the crystal's structure and ground state.", "At its size, the gap in r²SCAN+rVV10 is typically 20 to 40% too narrow, by our tests, and can be under half the real one."], "on_the_method": {"known_error": "These bands' gap is far from HSE06's, which our tests don't cover, and a light band's mass can then be off by a factor of two or more."}}, "run_times": {"this_property": ["r²SCAN+rVV10 single point with band energies, 2 runs (7 atoms, 32 k-points): 17 s (bands at 1 k-point) and 24 s (bands at 20 k-points) on 4 vCPUs (Intel Xeon).", "r²SCAN+rVV10 single point with band energies, 5 runs (7 atoms, 32 k-points): from 15 s (bands at 107 k-points) to 36 s (bands at 320 k-points) on 16 vCPUs (Intel Xeon), summing to 1.9 min.", "BoltzTraP2, band interpolation and Boltzmann transport (7 atoms, 4 bands, 519 irreducible k-points): 7 s on 4 vCPUs (AMD EPYC).", "Together these used 34 vCPU-minutes."]}}